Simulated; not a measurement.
{"formula": "Sr3Sc2MoO9", "space_group": "C2/m", "property": "orbital make-up of the electronic states", "method": {"name": "r²SCAN, with Löwdin's projections of the states", "program": "our DFT code", "known_error": "In our tests on 61 crystals, our DFT code and VASP agreed within 0.05 eV on a centre and 1 point on a share nine times in ten, but another choice of orbitals often changes a share by 10 to 60% of itself, and typically moves a centre by 0.1 eV, or by 0.3 for an early metal's d and 0.7 for a metal's p."}, "notes": ["Our DFT code projects the states on free atoms' orbitals, made orthogonal by Löwdin's method, and our own script averages over energy, so counts and shares are approximate.", "A shell's centre is the mean energy of the middle 80% of its filled states, over all its element's atoms, and its marks are the means around their 10% and 90% points. Its count includes its share of the bonds, so a formally empty shell has one too.", "What a shell has below the lowest energy that is counted, as in the 2s bands of N, O and F, is left out, so its count can be short.", "Energies are from the valence-band top, and states are counted down to −12 eV. A shell may have gaps between its marks, so its centre is a mean and needn't be a level. Weight in a distant band can pull a mark far out, and the centre too.", "The shares of the highest filled and the lowest empty state are means over any states that are degenerate with them. Those within 0.3 eV can differ, since a flatter band nearby can outweigh that state.", "The rest of the states lies in shells that aren't named, such as most elements' outer s, or in no orbital, as between the atoms. Most metals' empty p shells aren't projected on, so their neighbours' counts and shares take in part of that weight.", "The empty d shell of Sr is projected on for the shares, and not for the counts.", "The d shells of Sr and Sc are wide enough to take in part of the neighbours' states, so their weight in the filled states can be too high.", "The remaining notes are on the crystal's structure and ground state.", "The gap in r²SCAN is typically 20 to 30% too narrow, by our tests."], "values": {"filled_shells": {"Sc 3d": {"electrons_per_atom": 1.3, "centre_eV": -2.22, "lower_mark_eV": -4.1, "upper_mark_eV": -0.9}, "Mo 4d": {"electrons_per_atom": 3.3, "centre_eV": -4.64, "lower_mark_eV": -5.2, "upper_mark_eV": -3.6}, "O 2p": {"electrons_per_atom": 5.0, "centre_eV": -2.0, "lower_mark_eV": -4.5, "upper_mark_eV": -0.5}}, "shares_within_0.3_eV_of_the_valence_band_top_percent": {"O 2p": 93, "Sr 4d": 3, "Sc 3d": 2, "the rest": 2}, "shares_within_0.3_eV_of_the_conduction_band_bottom_percent": {"Mo 4d": 58, "O 2p": 27, "Sc 3d": 7, "Sr 4d": 4, "the rest": 4}, "shares_of_the_highest_filled_state_percent": {"O 2p": 94, "Sr 4d": 3, "Sc 3d": 1, "the rest": 2}, "shares_of_the_lowest_empty_state_percent": {"Mo 4d": 60, "O 2p": 21, "Sc 3d": 10, "Sr 4d": 4, "the rest": 4}}, "structure": {"cell": {"a": 17.886, "b": 8.141, "c": 5.652, "beta": 108.36}, "sites": [["Sr", "4g", 0, 0.2378, 0], ["Sr", "8j", 0.1607, 0.243, 0.6675], ["Sc", "2c", 0, 0, 0.5], ["Sc", "2d", 0, 0.5, 0.5], ["Sc", "4i", 0.1664, 0, 0.1705], ["Mo", "4i", 0.3331, 0, 0.829], ["O", "4h", 0, 0.2542, 0.5], ["O", "4i", 0.0721, 0, 0.8703], ["O", "4i", 0.1033, 0, 0.4004], ["O", "4i", 0.2409, 0, 0.9312], ["O", "4i", 0.2743, 0, 0.484], ["O", "4i", 0.3978, 0, 0.1746], ["O", "4i", 0.4278, 0, 0.7395], ["O", "8j", 0.1705, 0.2631, 0.1709]], "relaxed_in": "r²SCAN", "starting_structure": "a guess, made by putting other elements into another crystal's structure, and relaxing or resizing it with learned potentials"}, "ground_state": {"method": "r²SCAN", "program": "our DFT code", "energy_above_hull_meV_per_atom": 0, "magnetic_order": "none"}, "run_times": {"this_property": ["Our DFT code, r²SCAN single point with density of states, 2 runs (30 atoms, 80 k-points, 704-point k-mesh for the density of states): 82 to 98 s each on 16 vCPUs (AMD EPYC).", "Of these, the runs added for the analysis of the shells (methods run: r²SCAN) used 22 vCPU-minutes.", "Of these, the runs added for the analysis of the band edges (methods run: r²SCAN) used 26 vCPU-minutes.", "A calculation may also rest on runs that weren't added for it."]}}